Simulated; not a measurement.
{"material": "Pbam Bi₂Al₄O₉(010) on Pm-3m SrTiO₃(110)", "family": "junctions of semiconductors and insulators", "design": {"substrate": "SrTiO3", "film": "Bi2Al4O9", "fit": 1}, "method": "One abrupt interface between two stoichiometric slabs in vacuum, at 0 K, with the film strained to the substrate. Indices are on the axes of each space group's standard setting. Each crystal was relaxed beforehand in r²SCAN+rVV10 in VASP. The learned potential PET-MAD ranked its faces and endings, and with D3 chose the arrangement, and but for magnetic metals and some other magnets set the film's thinning and inner displacements and each slab's far face, which DFT holds as they are. r²SCAN+rVV10 in our DFT code (PAW, 480 eV, dipole correction) relaxed up to 6 Å on each side of the interface, and the same atoms of each slab alone, for up to three pairs of endings. The values are those of the pair with the highest work of separation less the cost of its two cuts, which is the potential's less what the bare slabs gain in DFT. Band edges are those of the unstrained bulk crystals in HSE06, plus any spin–orbit shift from r²SCAN in VASP, lined up by the atoms' potentials in each slab's middle, and followed to the interface along any field there.", "check_against_measurements": {"summary": "The valence offsets were compared with published measurements on 103 pairs, whatever face was measured, and the conduction offsets on 40, many of them derived from measured gaps. They were 0.91 and 0.93 eV off (root mean square). Half of the valence offsets were within 0.38 eV, but 19 missed by over 1 eV, and the worst by 3.9 eV. Sorted afterwards, those with a face that is said to be made neutral by a partly filled plane, or with a warning of a field, did no better than predicting no change, and those with a gap of over 6 eV were about 1.2 eV off. The work and the dipole are unchecked. About a fifth of the library was added after this comparison: most of its magnets, ordered alloys and semimetals, every crystal of over 24 atoms, and those with Pr, Nd or a noble gas.", "properties": {"valence offset": {"bar": "missed, with a mean error in a change of 0.92 eV, against a bar of 0.35 and 1.76 for predicting no change", "least_change_taken_as_resolved": "0.95 eV"}, "conduction offset": {"bar": "missed, with a mean error in a change of 0.70 eV, against a bar of 0.35 and 1.42 for predicting no change", "least_change_taken_as_resolved": "0.95 eV"}}}, "warnings": ["Only those faces of Bi₂Al₄O₉ that have small cells were tried, so it may have one of lower energy.", "Nothing tests how far the two crystals would react in time, or whether this interface could be grown. Other faces, endings or oxygen contents can give very different values."], "caution": "Some of these results are doubtful; see the notes after them.", "substrate": {"formula": "SrTiO3", "space_group": "Pm-3m", "lattice_lengths_A": [3.902, 3.902, 3.902], "face": "(110)", "cells_in_the_ending": 1, "outer_planes_before_relaxing": "O, SrTiO at 1.4 Å, O₂ at 2.8 Å (the cut goes through a plane of O₂, and leaves it partly filled, with O)", "on_the_relaxed_bare_face": "each element's outermost atom lies at a depth of 0.0 Å for O, 1.0 Å for Ti and 1.0 Å for Sr", "hse06_gap_eV": 3.34, "r2scan_rvv10_gap_without_spin_orbit_coupling_eV": 2.27, "spin_orbit_coupling_included": true, "bare_ionisation_energy_eV": 7.16, "bare_electron_affinity_eV": 3.83}, "film": {"formula": "Bi2Al4O9", "space_group": "Pbam", "lattice_lengths_A": [7.695, 8.102, 5.677], "face": "(010)", "cells_in_the_ending": 1, "outer_planes_before_relaxing": "Bi, O₂ at 0.3 Å, Al at 1.4 Å, O₂ at 2.1 Å", "on_the_relaxed_bare_face": "each element's outermost atom lies at a depth of 0.0 Å for Bi, 0.2 Å for O and 1.6 Å for Al", "note": "The lattice lengths are the unstrained crystal's, and the bare levels the strained film's.", "hse06_gap_eV": 3.86, "r2scan_rvv10_gap_without_spin_orbit_coupling_eV": 3.17, "spin_orbit_coupling_included": true, "bare_ionisation_energy_eV": 6.44, "bare_electron_affinity_eV": 2.58}, "fit": "1 cell of Bi₂Al₄O₉(010) on 2 of SrTiO₃(110), with [001] along [1-10], in 43.1 Å² and 145 atoms; the film is strained by +1.4% and −2.8% in the plane and +0.4% along its normal", "values": {"valence_offset_eV": -0.28, "conduction_offset_eV": 0.24, "work_of_separation_J_per_m2": 0.43, "shortest_distance_across_A": 2.24, "interface_dipole_eV": -1.0, "alignment": "straddling (type I), with the lower conduction edge in SrTiO₃ and the higher valence edge in SrTiO₃"}, "standard_errors": {}, "definitions": {"valence_offset_eV": "The film's valence edge less the substrate's.", "conduction_offset_eV": "The film's conduction edge less the substrate's.", "work_of_separation_J_per_m2": "The energy to part the interface into two relaxed slabs, with the film still strained.", "shortest_distance_across_A": "The shortest distance between an atom of the substrate and one of the film.", "interface_dipole_eV": "How far joining raises the film's levels against the substrate's, from where a common vacuum level puts them."}, "search": ["the learned potential PET-MAD, with D3's dispersion, relaxed 32 placings, and has a work of separation of 0.47 J/m² for this one", "SrTiO₃ ends, before relaxing and in one cell of its face, in O, SrTiO at 1.4 Å, O₂ at 2.8 Å (the cut goes through a plane of O₂, and leaves it partly filled, with O)", "Bi₂Al₄O₉ ends, before relaxing and in one cell of its face, in Bi, O₂ at 0.3 Å, Al at 1.4 Å, O₂ at 2.1 Å"], "other_endings": [], "bonding": "shortest distance across 2.24 Å (Bi–O, the film's atom first); contacts within 1.17 times their covalent radii and 0.7 Å of both atoms' shortest: Bi–O 2.3 per nm² at 2.24 Å, O–Sr 4.6 per nm² at 2.62–2.70 Å", "structure": {"cell_A": [[0.0, 5.518, 0.0], [-7.804, 0.0, 0.0], [0.0, 0.0, 56.0]], "symbols": "O Sr Ti O O O Sr Ti O O O Sr Ti O O O Sr Ti O O O Sr Ti O O O Sr Ti O O O Sr Ti O O O Sr Ti O O O Sr Ti O O O Sr Ti O O O Sr Ti O O O Sr Ti O O O Sr Ti O O O Sr Ti O O Bi O O Al O O Al Al O O O Al Bi O O O O Bi Al O O Al Al O O O Al Bi O O O O Bi Al O O Al Al O O O Al Bi O O O O Bi Al O O Al Al O O O Al Bi O O O O Bi Al O O Al Al O O O Al O O Bi", "substrate_atoms": 70, "positions_from_the_learned_potential_A": [[-1.95, 4.44, 6.89], [-3.9, 0.07, 7.97], [-1.95, 3.03, 7.92], [-3.9, 2.6, 7.8], [-1.95, 1.2, 9.21], [-1.95, 3.96, 9.47], [-3.9, 2.79, 10.74], [-1.95, 0.07, 10.7], [-3.9, 5.5, 10.71], [-1.95, 4.14, 12.09], [-1.95, 1.38, 12.09], [-3.9, 0.0, 13.47], [-1.95, 2.76, 13.47], [-3.9, 2.76, 13.47], [-1.95, 1.38, 14.85], [-1.95, 4.14, 14.85], [-3.9, 2.76, 16.23], [-1.95, 0.0, 16.23], [-3.9, 0.0, 16.23], [-1.95, 4.14, 17.61], [-1.95, 1.38, 17.61], [-3.9, 0.0, 18.99], [-1.95, 2.76, 18.99], [-3.9, 2.76, 18.99], [-1.97, 1.35, 20.37], [-1.96, 4.1, 20.33], [-3.85, 2.77, 21.67], [-1.89, 0.07, 21.8], [-3.92, 5.46, 21.78], [-1.98, 3.98, 23.0], [-1.94, 1.27, 23.15], [-3.84, 0.02, 24.39], [-1.91, 3.02, 24.51], [-3.84, 2.52, 24.66], [-1.92, 4.37, 25.67], [-5.85, 4.44, 6.89], [-7.8, 0.07, 7.97], [-5.85, 3.03, 7.92], [-7.8, 2.6, 7.8], [-5.85, 1.2, 9.21], [-5.85, 3.96, 9.47], [-7.8, 2.79, 10.74], [-5.85, 0.07, 10.7], [-7.8, 5.5, 10.71], [-5.85, 4.14, 12.09], [-5.85, 1.38, 12.09], [0.0, 0.0, 13.47], [-5.85, 2.76, 13.47], [0.0, 2.76, 13.47], [-5.85, 1.38, 14.85], [-5.85, 4.14, 14.85], [0.0, 2.76, 16.23], [-5.85, 0.0, 16.23], [0.0, 0.0, 16.23], [-5.85, 4.14, 17.61], [-5.85, 1.38, 17.61], [0.0, 0.0, 18.99], [-5.85, 2.76, 18.99], [0.0, 2.76, 18.99], [-5.84, 1.43, 20.46], [-5.84, 4.19, 20.28], [-0.06, 2.77, 21.67], [-5.87, 0.03, 21.76], [-7.8, 5.48, 21.64], [-5.88, 3.83, 22.89], [-5.84, 1.12, 23.34], [-7.59, 0.06, 26.15], [-5.95, 2.83, 24.34], [-0.0, 2.5, 24.74], [-5.74, 4.23, 25.54], [-1.32, 3.26, 49.11], [-0.42, 5.04, 48.9], [-0.07, 2.22, 47.89], [-0.6, 0.6, 47.55], [-2.38, 0.65, 47.24], [-2.55, 3.43, 47.36], [-3.29, 2.0, 46.37], [-3.3, 4.81, 46.38], [-7.53, 0.13, 46.1], [-4.4, 3.39, 45.9], [-4.51, 0.63, 46.02], [-6.08, 0.52, 45.21], [-0.5, 3.46, 45.18], [-2.28, 4.75, 44.84], [-2.3, 2.0, 44.83], [-6.2, 1.95, 44.15], [-6.14, 4.7, 44.06], [-4.55, 3.29, 43.77], [-2.07, 0.62, 43.73], [-0.43, 0.59, 43.12], [-0.45, 3.35, 43.0], [-7.14, 4.78, 42.43], [-7.14, 1.92, 42.44], [-3.24, 0.58, 42.43], [-6.03, 3.35, 41.87], [-6.06, 0.59, 41.73], [-4.41, 0.59, 41.14], [-1.93, 3.34, 41.1], [-0.32, 4.73, 40.76], [-0.32, 1.98, 40.75], [-4.23, 1.98, 40.05], [-4.22, 4.73, 40.04], [-5.83, 3.35, 39.7], [-0.51, 0.59, 39.66], [-2.16, 0.59, 39.07], [-2.13, 3.35, 38.93], [-3.24, 1.92, 38.36], [-3.24, 4.78, 38.37], [-7.15, 0.6, 38.37], [-4.35, 3.35, 37.8], [-4.32, 0.59, 37.67], [-5.97, 0.59, 37.07], [-0.65, 3.35, 37.03], [-2.25, 4.72, 36.69], [-2.26, 1.97, 36.69], [-6.16, 1.97, 35.98], [-6.16, 4.72, 35.99], [-4.55, 3.36, 35.64], [-2.07, 0.59, 35.6], [-0.42, 0.59, 35.0], [-0.45, 3.35, 34.87], [-7.14, 4.78, 34.3], [-7.14, 1.92, 34.3], [-3.24, 0.58, 34.3], [-6.05, 3.34, 33.71], [-6.07, 0.59, 33.63], [-4.44, 0.56, 33.05], [-1.89, 3.4, 32.93], [-0.28, 4.76, 32.56], [-0.33, 1.98, 32.63], [-4.24, 1.93, 31.95], [-4.24, 4.71, 31.94], [-5.94, 3.26, 31.53], [-0.42, 0.65, 31.46], [-2.05, 0.56, 30.75], [-2.11, 3.32, 30.77], [-3.26, 1.91, 30.4], [-3.28, 4.71, 30.4], [-6.85, 0.93, 30.41], [-4.25, 3.29, 29.66], [-4.13, 0.55, 29.45], [-5.88, 0.61, 28.99], [-6.05, 1.7, 27.58], [-6.38, 4.63, 28.23], [-4.85, 3.42, 27.49]], "relaxed_positions_A": [[-1.95, 4.44, 6.89], [-3.9, 0.07, 7.97], [-1.95, 3.03, 7.92], [-3.9, 2.6, 7.8], [-1.95, 1.2, 9.21], [-1.95, 3.96, 9.47], [-3.9, 2.79, 10.74], [-1.95, 0.07, 10.7], [-3.9, 5.5, 10.71], [-1.95, 4.14, 12.09], [-1.95, 1.38, 12.09], [-3.9, 0.0, 13.47], [-1.95, 2.76, 13.47], [-3.9, 2.76, 13.47], [-1.95, 1.38, 14.85], [-1.95, 4.14, 14.85], [-3.9, 2.76, 16.23], [-1.95, 0.0, 16.23], [-3.9, 0.0, 16.23], [-1.95, 4.14, 17.61], [-1.95, 1.38, 17.61], [-3.9, 0.0, 18.99], [-1.95, 2.76, 18.99], [-3.9, 2.76, 18.99], [-1.97, 1.35, 20.38], [-1.96, 4.1, 20.34], [-3.85, 2.76, 21.67], [-1.89, 0.06, 21.8], [-3.93, 5.46, 21.78], [-2.0, 3.99, 23.03], [-1.95, 1.28, 23.16], [-3.84, 0.01, 24.38], [-1.92, 3.0, 24.52], [-3.85, 2.5, 24.7], [-1.94, 4.35, 25.69], [-5.85, 4.44, 6.89], [-7.8, 0.07, 7.97], [-5.85, 3.03, 7.92], [-7.8, 2.6, 7.8], [-5.85, 1.2, 9.21], [-5.85, 3.96, 9.47], [-7.8, 2.79, 10.74], [-5.85, 0.07, 10.7], [-7.8, 5.5, 10.71], [-5.85, 4.14, 12.09], [-5.85, 1.38, 12.09], [0.0, 0.0, 13.47], [-5.85, 2.76, 13.47], [0.0, 2.76, 13.47], [-5.85, 1.38, 14.85], [-5.85, 4.14, 14.85], [0.0, 2.76, 16.23], [-5.85, 0.0, 16.23], [0.0, 0.0, 16.23], [-5.85, 4.14, 17.61], [-5.85, 1.38, 17.61], [0.0, 0.0, 18.99], [-5.85, 2.76, 18.99], [0.0, 2.76, 18.99], [-5.85, 1.43, 20.47], [-5.84, 4.19, 20.29], [-0.07, 2.76, 21.68], [-5.87, 0.02, 21.75], [-7.8, 5.48, 21.65], [-5.87, 3.82, 22.91], [-5.84, 1.12, 23.34], [-7.61, 0.05, 26.11], [-5.94, 2.8, 24.34], [-0.0, 2.5, 24.74], [-5.73, 4.23, 25.54], [-1.29, 3.27, 49.07], [-0.39, 5.05, 48.86], [-0.04, 2.23, 47.85], [-0.57, 0.61, 47.51], [-2.35, 0.66, 47.2], [-2.52, 3.44, 47.32], [-3.26, 2.01, 46.33], [-3.27, 4.82, 46.34], [-7.5, 0.14, 46.07], [-4.37, 3.4, 45.86], [-4.48, 0.64, 45.99], [-6.05, 0.53, 45.17], [-0.47, 3.47, 45.15], [-2.25, 4.76, 44.8], [-2.27, 2.01, 44.79], [-6.17, 1.96, 44.11], [-6.11, 4.7, 44.02], [-4.52, 3.3, 43.73], [-2.03, 0.63, 43.7], [-0.4, 0.6, 43.08], [-0.42, 3.36, 42.96], [-7.11, 4.79, 42.4], [-7.11, 1.93, 42.4], [-3.21, 0.59, 42.4], [-6.0, 3.36, 41.83], [-6.03, 0.6, 41.7], [-4.38, 0.6, 41.1], [-1.9, 3.35, 41.06], [-0.29, 4.74, 40.72], [-0.29, 1.99, 40.72], [-4.2, 1.99, 40.01], [-4.19, 4.74, 40.01], [-5.8, 3.36, 39.67], [-0.48, 0.6, 39.63], [-2.13, 0.6, 39.03], [-2.1, 3.36, 38.9], [-3.21, 1.93, 38.33], [-3.21, 4.79, 38.33], [-7.12, 0.6, 38.33], [-4.32, 3.36, 37.77], [-4.29, 0.6, 37.63], [-5.94, 0.6, 37.04], [-0.62, 3.36, 37.0], [-2.22, 4.73, 36.65], [-2.23, 1.98, 36.65], [-6.13, 1.98, 35.94], [-6.13, 4.73, 35.95], [-4.52, 3.37, 35.6], [-2.04, 0.6, 35.56], [-0.39, 0.6, 34.97], [-0.42, 3.36, 34.83], [-7.11, 4.79, 34.27], [-7.11, 1.93, 34.27], [-3.21, 0.59, 34.27], [-6.01, 3.35, 33.68], [-6.04, 0.6, 33.59], [-4.4, 0.57, 33.01], [-1.86, 3.41, 32.88], [-0.25, 4.77, 32.53], [-0.3, 1.99, 32.6], [-4.19, 1.95, 31.92], [-4.19, 4.72, 31.91], [-5.89, 3.28, 31.49], [-0.37, 0.66, 31.43], [-2.0, 0.57, 30.71], [-2.08, 3.33, 30.72], [-3.23, 1.92, 30.36], [-3.24, 4.72, 30.36], [-6.8, 0.95, 30.39], [-4.23, 3.29, 29.65], [-4.09, 0.55, 29.41], [-5.84, 0.62, 28.95], [-6.02, 1.7, 27.54], [-6.36, 4.63, 28.22], [-4.83, 3.43, 27.44]], "largest_force_eV_per_A": 0.123}, "notes_on_the_results": {"warnings": ["SrTiO₃'s bare levels, and so the dipole, are those of its partly filled plane, and may be far from a real surface's. So may the line-up, where the crystals hardly bond.", "The joined cell has rearranged, moving an atom of Sr in SrTiO₃ by 1.6 Å, and another search could end elsewhere."]}, "run_times": ["structure search with the learned potential PET-MAD and D3 (145 atoms): 398 s on 16 vCPUs (AMD EPYC).", "r²SCAN+rVV10 potentials and edges of a bulk crystal in our DFT code, 2 runs (5 to 30 atoms): 4 to 7 s each on 16 vCPUs (AMD EPYC).", "HSE06 band edges of a bulk crystal in our DFT code (5 atoms): 5 s on 16 vCPUs (Intel Xeon).", "HSE06 band edges of a bulk crystal in our DFT code (30 atoms): 16 s on 60 vCPUs (AMD EPYC).", "r²SCAN+rVV10 relaxation of a slab in our DFT code, 3 runs (70 to 145 atoms): 36 to 520 s each on 16 vCPUs (AMD EPYC).", "r²SCAN+rVV10 single point of a slab in our DFT code, 3 runs (70 to 145 atoms): 40 to 196 s each on 16 vCPUs (AMD EPYC, Intel Xeon)."]}